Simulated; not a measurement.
{"material": "amorphous As₃₂Ge₂₂Se₃₈.₂Te₇.₈", "family": "chalcogenide glasses", "design": {"Ge": 22, "As": 32, "Sb": 0, "Si": 0, "Ga": 0, "chalcogens": {"Se": 83, "Te": 17}}, "nominal_atomic_percent": {"As": 32, "Ge": 22, "Se": 38.18, "Te": 7.82}, "method": "One small cell of this glass, which a learned potential quenched from the melt. r²SCAN-D3 in the DFT code relaxed the atoms without spin, in a cell whose volume the potential had set, and HSE06 was run on the result. A gap lies between a cell's highest filled and lowest empty levels at Γ. The gap without tail states leaves about four orbitals per hundred atoms out of each band. The formation energy is from the elements' crystals, with no correction. The quench is many orders of magnitude faster than any real melt's, and the glass has no hydrogen or pores, so a deposited film may be denser or lighter. This composition may crystallise or unmix when it is really melted. In tests r²SCAN-D3 lowered the potential's resting cells by 20 to 75 meV/atom, so the potential's structures are approximate.", "check_against_measurements": "None of these values has been checked against measurements.", "atoms_in_the_cell": {"As": 26, "Ge": 18, "Se": 31, "Te": 6}, "shows_crystalline_order": false, "formation_energy_ev_per_atom": -0.02, "r2scan_gap_ev": 1.018, "r2scan_gap_without_tail_states_ev": 1.392, "hse06_gap_ev": 1.386, "hse06_gap_without_tail_states_ev": 1.806, "relaxation": {"converged": true, "steps": 18, "energy_change_ev": -2.55, "largest_force_left_ev_per_angstrom": 0.043}, "structure_from_the_learned_potential": {"cubic_cell_side_angstrom": 13.408, "positions_angstrom": {"As": [[7.864, 2.973, 2.58], [2.661, 1.74, 11.916], [5.694, 8.468, 5.168], [0.881, 8.827, 4.184], [1.861, 4.918, 0.598], [4.901, 10.152, 12.279], [5.833, 10.101, 7.433], [7.35, 6.653, 5.808], [10.002, 6.099, 13.268], [6.371, 12.874, 10.238], [11.415, 5.151, 1.729], [8.563, 12.147, 12.848], [10.232, 8.636, 7.663], [4.195, 4.071, 0.347], [7.287, 3.968, 10.372], [9.095, 9.818, 12.087], [6.337, 12.434, 6.522], [9.837, 4.698, 3.632], [11.581, 13.181, 5.541], [6.86, 8.926, 11.359], [10.739, 1.405, 3.854], [7.54, 2.677, 8.211], [6.41, 7.418, 0.15], [10.974, 13.052, 2.044], [6.042, 12.329, 12.611], [5.18, 9.36, 1.183]], "Ge": [[5.775, 3.771, 3.668], [5.686, 11.835, 4.195], [12.187, 3.064, 0.462], [2.905, 8.416, 1.506], [11.702, 12.205, 10.369], [10.708, 2.24, 10.578], [1.961, 12.176, 3.251], [1.344, 0.4, 0.127], [4.174, 12.595, 9.185], [12.496, 8.763, 8.686], [5.245, 0.419, 2.602], [2.021, 5.132, 6.524], [7.201, 10.665, 9.462], [4.688, 6.082, 12.378], [9.159, 5.18, 9.31], [12.748, 2.97, 6.746], [1.067, 9.966, 11.028], [12.092, 6.359, 5.833]], "Se": [[11.937, 11.584, 3.748], [1.076, 9.967, 1.928], [0.3, 0.807, 5.841], [9.21, 4.14, 7.181], [5.713, 4.849, 5.801], [4.133, 2.081, 3.901], [0.031, 11.015, 8.847], [4.893, 5.425, 2.217], [9.088, 1.114, 9.197], [8.793, 11.936, 1.827], [8.467, 6.665, 3.628], [1.193, 3.634, 8.225], [7.174, 9.89, 3.992], [6.532, 1.612, 0.941], [7.983, 4.93, 0.041], [0.537, 7.477, 7.174], [12.142, 7.83, 3.81], [12.598, 1.042, 9.835], [10.397, 1.783, 12.92], [12.742, 8.167, 10.937], [3.772, 10.298, 8.626], [11.208, 4.563, 10.325], [2.226, 0.101, 10.174], [4.398, 0.293, 7.083], [0.195, 4.493, 4.866], [2.411, 7.108, 12.817], [8.993, 7.541, 9.402], [0.197, 1.653, 1.847], [3.579, 10.753, 4.445], [3.372, 12.76, 1.232], [2.419, 7.114, 3.442]], "Te": [[8.219, 1.258, 4.545], [5.255, 5.534, 9.882], [0.717, 3.717, 11.939], [9.532, 11.104, 8.278], [9.507, 8.512, 0.923], [13.135, 11.746, 12.749]]}}, "structure_relaxed_by_dft": {"cubic_cell_side_angstrom": 13.408, "positions_angstrom": {"As": [[7.939, 3.216, 2.867], [3.031, 1.509, 11.935], [5.4, 8.694, 5.552], [0.492, 8.652, 3.548], [1.846, 4.825, 0.219], [4.907, 10.008, 12.287], [5.863, 10.261, 7.507], [7.024, 6.795, 6.083], [10.357, 6.698, 0.242], [6.63, 12.78, 10.252], [11.159, 5.578, 2.369], [8.305, 12.144, 13.04], [10.29, 8.428, 7.728], [4.181, 3.91, 0.558], [7.609, 3.868, 10.575], [8.94, 9.839, 12.379], [6.196, 12.538, 6.407], [9.445, 5.042, 4.029], [11.748, 13.38, 5.434], [6.858, 8.583, 11.837], [10.83, 1.37, 3.581], [7.536, 2.774, 8.262], [6.496, 7.399, 0.616], [10.765, 12.638, 2.175], [5.871, 12.262, 12.544], [4.85, 9.397, 1.24]], "Ge": [[5.734, 3.747, 3.915], [5.185, 11.82, 4.254], [12.391, 3.516, 13.021], [2.717, 8.27, 1.218], [11.715, 12.251, 10.073], [11.038, 2.231, 10.029], [1.264, 11.995, 3.394], [1.372, 0.568, 0.107], [4.416, 12.554, 9.291], [12.561, 8.784, 8.698], [4.878, 0.415, 2.706], [2.289, 5.154, 6.8], [7.488, 10.417, 9.515], [5.019, 5.887, 12.653], [9.315, 5.235, 9.398], [13.339, 2.639, 6.536], [1.152, 10.267, 10.952], [12.25, 6.096, 6.074]], "Se": [[11.232, 11.346, 4.163], [0.535, 9.312, 1.228], [0.699, 0.457, 5.176], [8.924, 4.442, 7.188], [5.441, 4.883, 6.019], [4.137, 2.022, 4.318], [0.042, 11.039, 8.634], [4.689, 5.294, 2.431], [9.348, 1.245, 8.681], [8.428, 12.148, 2.045], [7.872, 6.878, 3.861], [2.008, 2.961, 7.774], [6.759, 9.958, 4.066], [6.318, 1.461, 1.283], [8.419, 5.405, 13.29], [0.553, 7.692, 7.065], [11.718, 7.472, 3.852], [12.824, 0.928, 9.248], [10.761, 1.795, 12.325], [12.854, 8.402, 11.004], [3.794, 10.316, 8.643], [11.591, 4.545, 9.776], [2.417, 13.262, 10.356], [4.349, 0.342, 7.264], [0.609, 4.606, 4.988], [2.732, 6.911, 12.494], [9.161, 7.591, 9.697], [0.291, 2.232, 1.375], [3.044, 10.879, 4.668], [2.883, 12.745, 1.582], [2.178, 6.965, 3.173]], "Te": [[8.495, 1.414, 4.693], [5.466, 5.289, 10.102], [1.368, 3.552, 11.337], [9.599, 10.95, 7.859], [9.544, 8.96, 1.353], [13.164, 12.085, 12.597]]}}, "run_times": ["a learned potential's quench at 0.5 K/ps in LAMMPS, 4 melts to a run, 4 runs (399 to 401 atoms): 4,520 to 7,712 s each on 4 vCPUs (AMD EPYC, Intel Xeon).", "a learned potential's quench of 6 small cells in LAMMPS (81 atoms): 236 s on 4 vCPUs (AMD EPYC).", "r²SCAN-D3 relaxation, 6 runs (81 to 82 atoms): 209 to 1,228 s each on 16 vCPUs (AMD EPYC, Intel Xeon).", "r²SCAN-D3 single point, 6 runs (81 to 82 atoms): 9 to 51 s each on 16 vCPUs (AMD EPYC, Intel Xeon).", "HSE06 single point, 6 runs (81 to 82 atoms): 29 to 88 s each on 16 vCPUs (AMD EPYC, Intel Xeon)."]}